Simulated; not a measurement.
{"property": "energy of slip along a plane", "host": "In", "host_structure": "body-centred tetragonal", "slip": "slip by [0 1 0] on (0 0 1)", "series": ["The slip by [0 1 0] on (0 0 1) in body-centred tetragonal crystals", "Slip in body-centred tetragonal In"], "definition": "It's the generalised stacking-fault energy: the excess over the perfect crystal, for each unit of area, as the crystal above a plane slips on that below. Its highest value is the unstable fault energy, and isn't a dislocation's Peierls barrier. On the straight path the atoms and the cell relax only along the normal. Its second half mirrors its first. No atom relaxes along the vector, and the plane keeps its smallest cell, so a lower route may exist. This slip was chosen for its wide gap and short vector, and needn't be one that the crystal uses.", "method": "r²SCAN, with plane waves and PAW, in a leaning periodic cell of 9 atoms with no vacuum, and one slip plane in its 23 Å. The learned potential PET-MAD mapped 121 shifts, up to 1.1 Å to either side of the straight path. It found no route over 4% lower, and r²SCAN's top fell by under 2% when it was shaken and freed sideways. The plane waves faded out smoothly about a cutoff of 360 eV, with Gaussian smearing of 0.2 eV, and energies are taken to zero width. It was relaxed on 27×27×4 (generalised) k-points, and its energy is on 37×37×6 (generalised). The DFT code's search for lower electronic states ran on each final structure, and included magnetic ones. PBEsol, RPBE and LDA repeated the highest points as single points on r²SCAN's structures, at 300, 300 and 300 eV. The structures were scaled by 0.991 for PBEsol, 1.031 for RPBE and 0.978 for LDA, which brings the pure host to that functional's own volume. There is no spin–orbit coupling, and no vibration or temperature. Neighbours are listed out to 3.95 Å, or to 1.22 times the nearest one's distance if that is more.", "known_errors": "The energy of slip hasn't been checked against measurements. Cells half as long again moved six curves' tops by 0.3% on average. A search on a wider grid, with about four times the points, found no lower unbroken path for any of 20 curves drawn at random.", "geometry_r2SCAN": {"vector_in_the_printed_cells_ang": [-3.235, 0.0, 0.0], "its_length_ang": 3.235, "gap_between_the_atomic_planes_ang": 2.512}, "straight_path": {"highest_energy_mJ_per_m2": {"r2SCAN": 16.6, "PBEsol": 55.2, "RPBE": 45.5, "LDA": 46.1}, "agreement": "The methods agree on the sign. They span 38.6, or 94% of their mean size.", "its_share_of_the_vector": 0.25, "steepest_slope_r2SCAN_GPa": 0.32, "curve_r2SCAN": {"share_of_the_vector": [0.083, 0.167, 0.25, 0.333, 0.417, 0.5], "energy_mJ_per_m2": [5.8, 13.8, 16.6, 15.4, 13.8, 13.1], "restoring_stress_GPa": [0.31, 0.21, 0.0, -0.07, -0.05, 0.0], "expansion_along_the_normal_ang": [0.04, 0.08, 0.12, 0.16, 0.18, 0.19], "shortest_distance_across_the_plane_ang": ["In–In 3.30", "In–In 3.25", "In–In 3.22", "In–In 3.21", "In–In 3.20", "In–In 3.19"]}, "at_the_highest_point_r2SCAN": {"on_the_coarser_mesh_mJ_per_m2": 14.9, "nearest_inequivalent_atoms": [{"element": "In", "height_ang": -3.82, "neighbours_ang": "4 In at 3.235, 4 In at 3.376, 4 In at 3.405", "bader_charge_e": 0.0}, {"element": "In", "height_ang": -1.33, "neighbours_ang": "2 In at 3.223, 4 In at 3.235, 4 In at 3.376", "bader_charge_e": 0.0}], "cell_ang": [[3.235, 0.0, 0.0], [0.0, 3.235, 0.0], [0.809, -1.617, 22.73]], "atoms_ang": ["In 1.617 1.617 1.190", "In 3.235 0.000 3.703", "In 1.617 1.617 6.226", "In 3.235 0.000 8.709", "In 0.809 1.617 11.377", "In 2.426 0.000 13.860", "In 0.809 1.617 16.383", "In 2.426 0.000 18.895", "In 0.809 1.617 21.408"]}}, "perfect_crystal_r2SCAN": {"space_group": "I4/mmm (139)", "unstrained_cell_to_which_the_indices_refer": {"a_ang": 3.235, "b_ang": 3.235, "c_ang": 5.025, "alpha": 90.0, "beta": 90.0, "gamma": 90.0}, "bulk_modulus_at_fixed_shape_and_sites_GPa": 42, "atoms": [{"element": "In", "neighbours_ang": "4 In at 3.235, 8 In at 3.398", "bader_charge_e": 0.0}]}, "run_times": ["r²SCAN relaxation of the perfect crystal, in the DFT code (1 atoms): 24 s on 8 vCPUs (AMD EPYC).", "a search of paths of slip on the learned potential PET-MAD (5 atoms): 24 s on 16 vCPUs (AMD EPYC).", "r²SCAN single points of the perfect crystal, in the DFT code (9 atoms): 167 s on 8 vCPUs (AMD EPYC 9755).", "r²SCAN relaxations and single points along a slip, in the DFT code (9 atoms): 2,450 s on 16 vCPUs (Intel Xeon 6975P-C).", "r²SCAN relaxations and single points along a slip, in the DFT code, in which at least one calculation stopped for want of memory (9 atoms): 1,089 s on 16 vCPUs (Intel Xeon 6975P-C).", "PBEsol search for the perfect crystal's volume, in the DFT code (1 atoms): 19 s on 8 vCPUs (Intel Xeon).", "PBEsol single points on r²SCAN's structures, in the DFT code (9 atoms): 242 s on 16 vCPUs (AMD EPYC 9755).", "RPBE search for the perfect crystal's volume, in the DFT code (1 atoms): 28 s on 8 vCPUs (Intel Xeon).", "RPBE single points on r²SCAN's structures, in the DFT code (9 atoms): 197 s on 16 vCPUs (Intel Xeon 6975P-C).", "LDA search for the perfect crystal's volume, in the DFT code (1 atoms): 16 s on 8 vCPUs (Intel Xeon).", "LDA single points on r²SCAN's structures, in the DFT code (9 atoms): 198 s on 16 vCPUs (Intel Xeon 6975P-C)."]}